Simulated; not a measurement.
{"series": "Pairs of Y on a site of Zr with a defect on a site of Zr in polar Hf0.5Zr0.5O2 with its cations ordered, at the charge 0", "what_changes": "the partner", "about": "These values are gathered from the members' own records, and the series may have further members that aren't given here. A pair of members is compared in the methods that have both. The methods disagree on it if two put it in opposite orders, each by more than any stated margin, and it's otherwise too close to tell if one is within that margin. Signs are counted likewise. A percentage is null where the mean size is within the margin. Agreement between methods doesn't show that they're right.", "quantities": [{"quantity": "the relaxation volume, in Å³", "methods_and_checks": ["Plane-wave PAW DFT, from supercells' stresses, with each method on its own lattice. Against measurements, and as a share of their mean size, HSE06 missed the volumes of 12 dopants in Si, Ge, GaAs and diamond by 20% on average, the pressure shifts of 16 levels in Si, Ge, GaAs and InP by 19%, and the traceless dipoles of 6 defects in Si and diamond by 26%, with every clear sign right. Most of those levels' shifts are largely the band's own. No other host was checked, and so no oxide or nitride."], "members": [{"member": "Al on a site of Zr", "HSE06": 6.3, "DD-r²SCAN": 5.8, "r²SCAN": 5.8}, {"member": "La on a site of Zr", "HSE06": 19.0, "DD-r²SCAN": 18.6, "r²SCAN": 18.6}, {"member": "Y on a site of Zr", "HSE06": 16.8, "DD-r²SCAN": 16.7, "r²SCAN": 16.8}], "agreement": {"margin": 0.7, "all methods": {"on_each_member's_sign": {"agree": 3, "disagree": 0}, "on_each_pair's_order": {"agree": 3, "disagree": 0}}, "DD-r²SCAN against HSE06": {"on_each_member's_sign": {"agree": 3, "disagree": 0}, "on_each_pair's_order": {"agree": 3, "disagree": 0}, "mean_difference": -0.333, "mean_absolute_difference_as_percent_of_the_mean_size": 2.4, "mean_absolute_difference_in_changes_between_members_as_percent_of_their_mean_size": 3.1}, "r²SCAN against HSE06": {"on_each_member's_sign": {"agree": 3, "disagree": 0}, "on_each_pair's_order": {"agree": 3, "disagree": 0}, "mean_difference": -0.3, "mean_absolute_difference_as_percent_of_the_mean_size": 2.1, "mean_absolute_difference_in_changes_between_members_as_percent_of_their_mean_size": 3.9}}}]}